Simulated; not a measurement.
{"material": "F-43m CdS(110) on P6₃/mmc BN(0001)", "family": "junctions of semiconductors and insulators", "design": {"substrate": "BN", "film": "CdS F-43m", "fit": 1}, "method": "One abrupt interface between two stoichiometric slabs in vacuum, at 0 K, with the film strained to the substrate. Indices are on the axes of each space group's standard setting. Each crystal was relaxed beforehand in r²SCAN+rVV10 in VASP. The learned potential PET-MAD ranked its faces and endings, and with D3 chose the arrangement, and but for magnetic metals and some other magnets set the film's thinning and inner displacements and each slab's far face, which DFT holds as they are. r²SCAN+rVV10 in our DFT code (PAW, 480 eV, dipole correction) relaxed up to 6 Å on each side of the interface, and the same atoms of each slab alone, for up to three pairs of endings. The values are those of the pair with the highest work of separation less the cost of its two cuts, which is the potential's less what the bare slabs gain in DFT. Band edges are those of the unstrained bulk crystals in HSE06, plus any spin–orbit shift from r²SCAN in VASP, lined up by the atoms' potentials in each slab's middle, and followed to the interface along any field there.", "check_against_measurements": {"summary": "The valence offsets were compared with published measurements on 103 pairs, whatever face was measured, and the conduction offsets on 40, many of them derived from measured gaps. They were 0.91 and 0.93 eV off (root mean square). Half of the valence offsets were within 0.38 eV, but 19 missed by over 1 eV, and the worst by 3.9 eV. Sorted afterwards, those with a face that is said to be made neutral by a partly filled plane, or with a warning of a field, did no better than predicting no change, and those with a gap of over 6 eV were about 1.2 eV off. The work and the dipole are unchecked. About a fifth of the library was added after this comparison: most of its magnets, ordered alloys and semimetals, every crystal of over 24 atoms, and those with Pr, Nd or a noble gas.", "properties": {"valence offset": {"bar": "missed, with a mean error in a change of 0.92 eV, against a bar of 0.35 and 1.76 for predicting no change", "least_change_taken_as_resolved": "0.95 eV"}, "conduction offset": {"bar": "missed, with a mean error in a change of 0.70 eV, against a bar of 0.35 and 1.42 for predicting no change", "least_change_taken_as_resolved": "0.95 eV"}}}, "known_limit": "Our DFT code often warns that a k-mesh, which is shifted off Γ, lacks the crystal's symmetry. For 107 bulk crystals with that warning, the HSE06 gaps were within 0.1 eV of VASP's. Its effect on the slabs is untested.", "warnings": ["Nothing tests how far the two crystals would react in time, or whether this interface could be grown. Other faces, endings or oxygen contents can give very different values."], "substrate": {"formula": "BN", "space_group": "P6_3/mmc", "lattice_lengths_A": [2.502, 2.502, 6.471], "face": "(0001)", "cells_in_the_ending": 1, "outer_planes_before_relaxing": "BN, BN at 3.2 Å", "on_the_relaxed_bare_face": "each element's outermost atom lies at a depth of 0.0 Å for B and 0.0 Å for N", "hse06_gap_eV": 5.52, "r2scan_rvv10_gap_without_spin_orbit_coupling_eV": 4.72, "spin_orbit_coupling_included": false, "bare_ionisation_energy_eV": 6.58, "bare_electron_affinity_eV": 1.07}, "film": {"formula": "CdS", "space_group": "F-43m", "lattice_lengths_A": [5.862, 5.862, 5.862], "face": "(110)", "cells_in_the_ending": 1, "outer_planes_before_relaxing": "CdS, CdS at 2.1 Å", "on_the_relaxed_bare_face": "each element's outermost atom lies at a depth of 0.0 Å for S and 0.6 Å for Cd", "note": "The lattice lengths are the unstrained crystal's, and the bare levels the strained film's.", "hse06_gap_eV": 2.11, "r2scan_rvv10_gap_without_spin_orbit_coupling_eV": 1.5, "spin_orbit_coupling_included": true, "bare_ionisation_energy_eV": 6.65, "bare_electron_affinity_eV": 4.54}, "fit": "3 cells of CdS(110) on 14 of BN(0001), with [1-10] along [1-100], in 75.9 Å² and 234 atoms; the film is strained by +4.6% and −0.4% in the plane and −1.7% along its normal", "values": {"valence_offset_eV": 0.24, "conduction_offset_eV": -3.17, "work_of_separation_J_per_m2": 0.24, "shortest_distance_across_A": 3.34, "interface_dipole_eV": 0.31, "alignment": "straddling (type I), with the lower conduction edge in CdS and the higher valence edge in CdS"}, "standard_errors": {}, "definitions": {"valence_offset_eV": "The film's valence edge less the substrate's.", "conduction_offset_eV": "The film's conduction edge less the substrate's.", "work_of_separation_J_per_m2": "The energy to part the interface into two relaxed slabs, with the film still strained.", "shortest_distance_across_A": "The shortest distance between an atom of the substrate and one of the film.", "interface_dipole_eV": "How far joining raises the film's levels against the substrate's, from where a common vacuum level puts them."}, "search": ["the learned potential PET-MAD, with D3's dispersion, relaxed 32 placings, and has a work of separation of 0.25 J/m² for this one", "BN ends, before relaxing and in one cell of its face, in BN, BN at 3.2 Å", "CdS ends, before relaxing and in one cell of its face, in CdS, CdS at 2.1 Å"], "other_endings": [], "bonding": "shortest distance across 3.34 Å (S–B, the film's atom first); contacts within 1.17 times their covalent radii and 0.7 Å of both atoms' shortest: none", "structure": {"cell_A": [[0.0, 4.334, 0.0], [-17.516, 0.0, 0.0], [0.0, 0.0, 53.76]], "symbols": "B N B N B N B N B N B N B N B N B N B N B N B N B N B N B N B N B N B N B N B N B N B N B N B N B N B N B N B N B N B N B N B N B N B N B N B N B N B N B N B N B N B N B N B N B N B N B N B N B N B N B N B N B N B N B N B N B N B N B N B N B N B N B N B N B N B N B N B N B N B N B N B N B N B N B N B N B N B N B N B N B N B N B N B N Cd S Cd S Cd S Cd S Cd S Cd S Cd S Cd S Cd S Cd S Cd S Cd S Cd S Cd S Cd S Cd S Cd S Cd S Cd S Cd S Cd S Cd S Cd S Cd S Cd S Cd S Cd S Cd S Cd S Cd S Cd S Cd S Cd S", "substrate_atoms": 168, "positions_from_the_learned_potential_A": [[-15.0, 1.44, 6.71], [-13.75, 0.72, 6.71], [-13.77, 0.71, 10.03], [-15.02, 1.44, 10.03], [-15.01, 1.44, 13.4], [-13.76, 0.72, 13.4], [-13.76, 0.72, 16.64], [-15.01, 1.44, 16.64], [-15.02, 1.45, 19.99], [-13.77, 0.73, 19.99], [-13.8, 0.73, 23.31], [-15.05, 1.46, 23.26], [-16.25, 3.61, 6.71], [-15.0, 2.89, 6.71], [-15.02, 2.88, 10.03], [-16.27, 3.6, 10.03], [-16.26, 3.61, 13.4], [-15.01, 2.89, 13.4], [-15.01, 2.89, 16.64], [-16.26, 3.61, 16.64], [-16.27, 3.62, 19.99], [-15.02, 2.89, 19.99], [-15.05, 2.9, 23.3], [-16.3, 3.63, 23.31], [-12.49, 1.44, 6.71], [-11.24, 0.72, 6.71], [-11.27, 0.71, 10.03], [-12.52, 1.44, 10.03], [-12.51, 1.44, 13.4], [-11.26, 0.72, 13.4], [-11.26, 0.72, 16.64], [-12.51, 1.44, 16.64], [-12.52, 1.45, 19.99], [-11.27, 0.73, 19.99], [-11.29, 0.74, 23.31], [-12.54, 1.46, 23.34], [-13.75, 3.61, 6.71], [-12.49, 2.89, 6.71], [-12.52, 2.88, 10.03], [-13.77, 3.6, 10.03], [-13.76, 3.61, 13.4], [-12.51, 2.89, 13.4], [-12.51, 2.89, 16.64], [-13.76, 3.61, 16.64], [-13.77, 3.62, 19.99], [-12.52, 2.9, 19.99], [-12.54, 2.9, 23.34], [-13.8, 3.62, 23.31], [-9.99, 1.44, 6.71], [-8.74, 0.72, 6.71], [-8.77, 0.71, 10.03], [-10.02, 1.44, 10.03], [-10.01, 1.44, 13.4], [-8.76, 0.72, 13.4], [-8.76, 0.72, 16.64], [-10.01, 1.44, 16.64], [-10.01, 1.45, 20.0], [-8.76, 0.73, 20.0], [-8.79, 0.74, 23.32], [-10.04, 1.46, 23.27], [-11.24, 3.61, 6.71], [-9.99, 2.89, 6.71], [-10.02, 2.88, 10.03], [-11.27, 3.6, 10.03], [-11.26, 3.61, 13.4], [-10.01, 2.89, 13.4], [-10.01, 2.89, 16.64], [-11.26, 3.61, 16.64], [-11.26, 3.62, 19.99], [-10.01, 2.89, 19.99], [-10.04, 2.9, 23.32], [-11.29, 3.62, 23.33], [-7.49, 1.44, 6.71], [-6.24, 0.72, 6.71], [-6.27, 0.71, 10.03], [-7.52, 1.44, 10.03], [-7.51, 1.44, 13.4], [-6.26, 0.72, 13.4], [-6.26, 0.72, 16.64], [-7.51, 1.44, 16.64], [-7.51, 1.45, 20.0], [-6.26, 0.73, 20.0], [-6.29, 0.74, 23.35], [-7.54, 1.46, 23.34], [-8.74, 3.61, 6.71], [-7.49, 2.89, 6.71], [-7.52, 2.88, 10.03], [-8.77, 3.6, 10.03], [-8.76, 3.61, 13.4], [-7.51, 2.89, 13.4], [-7.51, 2.89, 16.64], [-8.76, 3.61, 16.64], [-8.76, 3.62, 20.0], [-7.51, 2.89, 20.0], [-7.54, 2.9, 23.35], [-8.79, 3.63, 23.32], [-4.99, 1.44, 6.71], [-3.74, 0.72, 6.71], [-3.76, 0.71, 10.03], [-5.01, 1.44, 10.03], [-5.0, 1.44, 13.4], [-3.75, 0.72, 13.4], [-3.75, 0.72, 16.64], [-5.0, 1.44, 16.64], [-5.01, 1.45, 20.0], [-3.76, 0.73, 20.0], [-3.79, 0.74, 23.32], [-5.04, 1.46, 23.32], [-6.24, 3.61, 6.71], [-4.99, 2.89, 6.71], [-5.01, 2.88, 10.03], [-6.27, 3.6, 10.03], [-6.26, 3.61, 13.4], [-5.0, 2.89, 13.4], [-5.0, 2.89, 16.64], [-6.26, 3.61, 16.64], [-6.26, 3.62, 20.0], [-5.01, 2.89, 20.0], [-5.03, 2.9, 23.34], [-6.29, 3.62, 23.37], [-2.49, 1.44, 6.71], [-1.23, 0.72, 6.71], [-1.26, 0.71, 10.03], [-2.51, 1.44, 10.03], [-2.5, 1.44, 13.4], [-1.25, 0.72, 13.4], [-1.25, 0.72, 16.64], [-2.5, 1.44, 16.64], [-2.51, 1.45, 20.0], [-1.26, 0.73, 19.99], [-1.28, 0.74, 23.34], [-2.53, 1.46, 23.31], [-3.74, 3.61, 6.71], [-2.49, 2.89, 6.71], [-2.51, 2.88, 10.03], [-3.76, 3.6, 10.03], [-3.75, 3.61, 13.4], [-2.5, 2.89, 13.4], [-2.5, 2.89, 16.64], [-3.75, 3.61, 16.64], [-3.76, 3.62, 20.0], [-2.51, 2.9, 20.0], [-2.53, 2.9, 23.34], [-3.78, 3.63, 23.33], [-17.5, 1.44, 6.71], [-16.25, 0.72, 6.71], [-16.27, 0.71, 10.03], [-0.01, 1.44, 10.03], [0.0, 1.44, 13.4], [-16.26, 0.72, 13.4], [-16.26, 0.72, 16.64], [0.0, 1.44, 16.64], [-0.0, 1.45, 19.99], [-16.27, 0.73, 19.99], [-16.3, 0.74, 23.3], [-0.03, 1.46, 23.33], [-1.23, 3.61, 6.71], [-17.5, 2.89, 6.71], [-0.01, 2.88, 10.03], [-1.26, 3.6, 10.03], [-1.25, 3.61, 13.4], [0.0, 2.89, 13.4], [0.0, 2.89, 16.64], [-1.25, 3.61, 16.64], [-1.26, 3.62, 20.0], [-0.0, 2.9, 19.99], [-0.03, 2.9, 23.33], [-1.28, 3.62, 23.36], [-10.73, 4.33, 46.46], [-9.67, 2.16, 47.05], [-8.21, 2.16, 45.01], [-6.84, 4.32, 44.88], [-11.13, 4.31, 42.83], [-9.75, 2.15, 42.91], [-8.25, 2.13, 40.85], [-6.87, 4.3, 40.85], [-11.17, 4.3, 38.82], [-9.78, 2.13, 38.81], [-8.25, 2.13, 36.78], [-6.87, 4.3, 36.78], [-11.17, 4.3, 34.74], [-9.78, 2.13, 34.74], [-8.25, 2.13, 32.7], [-6.87, 4.3, 32.7], [-11.13, 4.31, 30.72], [-9.75, 2.15, 30.64], [-8.2, 2.17, 28.58], [-6.83, 4.33, 28.67], [-10.72, 0.02, 27.08], [-9.66, 2.18, 26.53], [-4.89, 4.33, 46.46], [-3.83, 2.16, 47.05], [-2.37, 2.16, 45.01], [-1.0, 4.32, 44.88], [-5.29, 4.31, 42.83], [-3.91, 2.15, 42.91], [-2.41, 2.13, 40.85], [-1.03, 4.3, 40.85], [-5.33, 4.3, 38.82], [-3.95, 2.13, 38.81], [-2.41, 2.13, 36.78], [-1.03, 4.3, 36.78], [-5.33, 4.3, 34.74], [-3.95, 2.13, 34.74], [-2.41, 2.13, 32.7], [-1.03, 4.3, 32.7], [-5.29, 4.32, 30.73], [-3.91, 2.15, 30.64], [-2.36, 2.16, 28.57], [-1.0, 4.32, 28.67], [-4.89, 4.32, 27.1], [-3.84, 2.15, 26.53], [-16.56, 4.33, 46.46], [-15.51, 2.16, 47.05], [-14.05, 2.16, 45.01], [-12.68, 4.32, 44.88], [-16.97, 4.31, 42.83], [-15.59, 2.15, 42.91], [-14.09, 2.13, 40.85], [-12.7, 4.3, 40.85], [-17.01, 4.3, 38.82], [-15.62, 2.13, 38.81], [-14.09, 2.13, 36.78], [-12.7, 4.3, 36.78], [-17.01, 4.3, 34.74], [-15.62, 2.13, 34.74], [-14.09, 2.13, 32.7], [-12.7, 4.3, 32.7], [-16.96, 4.31, 30.73], [-15.58, 2.14, 30.64], [-14.04, 2.16, 28.56], [-12.66, 4.33, 28.65], [-16.57, 0.0, 27.1], [-15.52, 2.17, 26.53]], "relaxed_positions_A": [[-15.0, 1.44, 6.71], [-13.75, 0.72, 6.71], [-13.77, 0.71, 10.03], [-15.02, 1.44, 10.03], [-15.01, 1.44, 13.4], [-13.76, 0.72, 13.4], [-13.76, 0.72, 16.64], [-15.01, 1.44, 16.64], [-15.02, 1.45, 19.97], [-13.77, 0.73, 19.97], [-13.79, 0.74, 23.29], [-15.04, 1.46, 23.25], [-16.25, 3.61, 6.71], [-15.0, 2.89, 6.71], [-15.02, 2.88, 10.03], [-16.27, 3.6, 10.03], [-16.26, 3.61, 13.4], [-15.01, 2.89, 13.4], [-15.01, 2.89, 16.64], [-16.26, 3.61, 16.64], [-16.27, 3.62, 19.97], [-15.02, 2.9, 19.97], [-15.04, 2.9, 23.28], [-16.29, 3.63, 23.3], [-12.49, 1.44, 6.71], [-11.24, 0.72, 6.71], [-11.27, 0.71, 10.03], [-12.52, 1.44, 10.03], [-12.51, 1.44, 13.4], [-11.26, 0.72, 13.4], [-11.26, 0.72, 16.64], [-12.51, 1.44, 16.64], [-12.52, 1.45, 19.97], [-11.27, 0.73, 19.98], [-11.29, 0.74, 23.29], [-12.54, 1.46, 23.32], [-13.75, 3.61, 6.71], [-12.49, 2.89, 6.71], [-12.52, 2.88, 10.03], [-13.77, 3.6, 10.03], [-13.76, 3.61, 13.4], [-12.51, 2.89, 13.4], [-12.51, 2.89, 16.64], [-13.76, 3.61, 16.64], [-13.77, 3.62, 19.97], [-12.52, 2.89, 19.98], [-12.54, 2.9, 23.31], [-13.79, 3.62, 23.3], [-9.99, 1.44, 6.71], [-8.74, 0.72, 6.71], [-8.77, 0.71, 10.03], [-10.02, 1.44, 10.03], [-10.01, 1.44, 13.4], [-8.76, 0.72, 13.4], [-8.76, 0.72, 16.64], [-10.01, 1.44, 16.64], [-10.02, 1.45, 19.98], [-8.76, 0.73, 19.98], [-8.79, 0.74, 23.29], [-10.04, 1.46, 23.26], [-11.24, 3.61, 6.71], [-9.99, 2.89, 6.71], [-10.02, 2.88, 10.03], [-11.27, 3.6, 10.03], [-11.26, 3.61, 13.4], [-10.01, 2.89, 13.4], [-10.01, 2.89, 16.64], [-11.26, 3.61, 16.64], [-11.27, 3.62, 19.98], [-10.02, 2.89, 19.98], [-10.04, 2.9, 23.3], [-11.29, 3.63, 23.33], [-7.49, 1.44, 6.71], [-6.24, 0.72, 6.71], [-6.27, 0.71, 10.03], [-7.52, 1.44, 10.03], [-7.51, 1.44, 13.4], [-6.26, 0.72, 13.4], [-6.26, 0.72, 16.64], [-7.51, 1.44, 16.64], [-7.51, 1.45, 19.98], [-6.26, 0.73, 19.99], [-6.29, 0.74, 23.32], [-7.54, 1.46, 23.32], [-8.74, 3.61, 6.71], [-7.49, 2.89, 6.71], [-7.52, 2.88, 10.03], [-8.77, 3.6, 10.03], [-8.76, 3.61, 13.4], [-7.51, 2.89, 13.4], [-7.51, 2.89, 16.64], [-8.76, 3.61, 16.64], [-8.76, 3.62, 19.98], [-7.51, 2.89, 19.98], [-7.54, 2.9, 23.33], [-8.79, 3.63, 23.3], [-4.99, 1.44, 6.71], [-3.74, 0.72, 6.71], [-3.76, 0.71, 10.03], [-5.01, 1.44, 10.03], [-5.0, 1.44, 13.4], [-3.75, 0.72, 13.4], [-3.75, 0.72, 16.64], [-5.0, 1.44, 16.64], [-5.01, 1.45, 19.98], [-3.76, 0.73, 19.98], [-3.78, 0.74, 23.29], [-5.04, 1.46, 23.3], [-6.24, 3.61, 6.71], [-4.99, 2.89, 6.71], [-5.01, 2.88, 10.03], [-6.27, 3.6, 10.03], [-6.26, 3.61, 13.4], [-5.0, 2.89, 13.4], [-5.0, 2.89, 16.64], [-6.26, 3.61, 16.64], [-6.26, 3.62, 19.98], [-5.01, 2.89, 19.99], [-5.03, 2.9, 23.32], [-6.29, 3.63, 23.35], [-2.49, 1.44, 6.71], [-1.23, 0.72, 6.71], [-1.26, 0.71, 10.03], [-2.51, 1.44, 10.03], [-2.5, 1.44, 13.4], [-1.25, 0.72, 13.4], [-1.25, 0.72, 16.64], [-2.5, 1.44, 16.64], [-2.51, 1.45, 19.98], [-1.26, 0.73, 19.98], [-1.28, 0.74, 23.31], [-2.53, 1.46, 23.29], [-3.74, 3.61, 6.71], [-2.49, 2.89, 6.71], [-2.51, 2.88, 10.03], [-3.76, 3.6, 10.03], [-3.75, 3.61, 13.4], [-2.5, 2.89, 13.4], [-2.5, 2.89, 16.64], [-3.75, 3.61, 16.64], [-3.76, 3.62, 19.98], [-2.51, 2.89, 19.98], [-2.53, 2.9, 23.31], [-3.78, 3.63, 23.3], [-17.5, 1.44, 6.71], [-16.25, 0.72, 6.71], [-16.27, 0.71, 10.03], [-0.01, 1.44, 10.03], [0.0, 1.44, 13.4], [-16.26, 0.72, 13.4], [-16.26, 0.72, 16.64], [0.0, 1.44, 16.64], [-0.01, 1.45, 19.98], [-16.27, 0.73, 19.97], [-16.29, 0.74, 23.28], [-0.03, 1.46, 23.31], [-1.23, 3.61, 6.71], [-17.5, 2.89, 6.71], [-0.01, 2.88, 10.03], [-1.26, 3.6, 10.03], [-1.25, 3.61, 13.4], [0.0, 2.89, 13.4], [0.0, 2.89, 16.64], [-1.25, 3.61, 16.64], [-1.26, 3.62, 19.98], [-0.01, 2.89, 19.98], [-0.03, 2.9, 23.31], [-1.28, 3.63, 23.33], [-10.71, 4.34, 46.47], [-9.65, 2.17, 47.06], [-8.19, 2.17, 45.02], [-6.82, 4.34, 44.89], [-11.11, 4.33, 42.84], [-9.73, 2.16, 42.92], [-8.23, 2.15, 40.86], [-6.85, 4.32, 40.86], [-11.15, 4.32, 38.82], [-9.77, 2.15, 38.82], [-8.23, 2.15, 36.79], [-6.85, 4.32, 36.78], [-11.15, 4.32, 34.75], [-9.77, 2.15, 34.75], [-8.23, 2.15, 32.71], [-6.85, 4.32, 32.71], [-11.13, 4.32, 30.71], [-9.74, 2.15, 30.66], [-8.2, 2.16, 28.59], [-6.83, 4.33, 28.66], [-10.75, -0.0, 27.02], [-9.65, 2.16, 26.53], [-4.87, 4.34, 46.47], [-3.82, 2.17, 47.06], [-2.35, 2.17, 45.02], [-0.98, 4.34, 44.89], [-5.27, 4.33, 42.84], [-3.89, 2.16, 42.92], [-2.39, 2.15, 40.86], [-1.01, 4.32, 40.86], [-5.31, 4.32, 38.82], [-3.93, 2.15, 38.82], [-2.39, 2.15, 36.79], [-1.01, 4.32, 36.78], [-5.31, 4.32, 34.75], [-3.93, 2.15, 34.75], [-2.39, 2.15, 32.71], [-1.01, 4.32, 32.71], [-5.28, 4.32, 30.71], [-3.9, 2.15, 30.66], [-2.37, 2.15, 28.58], [-0.99, 4.32, 28.66], [-4.92, 4.31, 27.04], [-3.83, 2.15, 26.53], [-16.55, 4.34, 46.47], [-15.49, 2.17, 47.06], [-14.03, 2.17, 45.02], [-12.66, 4.34, 44.89], [-16.95, 4.33, 42.84], [-15.57, 2.16, 42.92], [-14.07, 2.15, 40.86], [-12.69, 4.32, 40.86], [-16.99, 4.32, 38.82], [-15.6, 2.15, 38.82], [-14.07, 2.15, 36.79], [-12.69, 4.32, 36.78], [-16.99, 4.32, 34.75], [-15.6, 2.15, 34.75], [-14.07, 2.15, 32.71], [-12.69, 4.32, 32.71], [-16.96, 4.31, 30.71], [-15.58, 2.15, 30.66], [-14.04, 2.16, 28.58], [-12.66, 4.32, 28.65], [-16.59, -0.0, 27.04], [-15.5, 2.17, 26.53]], "largest_force_eV_per_A": 0.03}, "run_times": ["structure search with the learned potential PET-MAD and D3 (234 atoms): 1,164 s on 16 vCPUs (AMD EPYC).", "r²SCAN+rVV10 potentials and edges of a bulk crystal in our DFT code, 2 runs (2 to 4 atoms): 3 to 13 s each on 16 vCPUs (AMD EPYC, Intel Xeon).", "HSE06 band edges of a bulk crystal in our DFT code, 2 runs (2 to 4 atoms): 4 to 7 s each on 16 vCPUs (AMD EPYC, Intel Xeon).", "r²SCAN+rVV10 relaxation of a slab in our DFT code, 3 runs (66 to 234 atoms): 75 to 402 s each on 16 vCPUs (AMD EPYC, Intel Xeon).", "r²SCAN+rVV10 single point of a slab in our DFT code, 3 runs (66 to 234 atoms): 65 to 358 s each on 16 vCPUs (AMD EPYC, Intel Xeon)."]}